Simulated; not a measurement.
{"property": "segregation of a dopant, solute or vacancy to a planar fault", "host": "Mo", "host_structure": "bcc", "fault": "top of the slip by 1/2[1 1 -1] on (1 1 2)", "guest": "S on a site of Mo", "series": ["Guests on sites of Mo at the top of the slip by 1/2[1 1 -1] on (1 1 2) in bcc Mo"], "definition": "A segregation energy is that of the cell with the guest at a site, less that with it at the reference, 11.0 Å from the fault's middle. A negative one means that the fault binds the guest. The crystal has slipped by 0.43 of the vector, where its energy is highest, so a negative one lowers the barrier to slip.", "method": "r²SCAN, with plane waves and PAW, in a fixed periodic cell of 102 sites, in which the faults lie 22 Å apart and the guest 8.9 Å from its images. The learned potential PET-MAD, which knows no charge, relaxed 15 starts, with the guest or its neighbours pushed off each site. r²SCAN relaxed every atom, from each ideal site and from a form off it, keeping each start's symmetry, with each atomic plane's centre held sideways. The plane waves faded out smoothly about a cutoff of 450 eV, with Gaussian smearing of 0.2 eV, and energies are taken to zero width. It was relaxed on 4×4×1 k-points, and its energy is on 7×7×2. The DFT code's search for lower electronic states ran on each final structure, on the coarser mesh, and included magnetic ones. PBEsol and RPBE repeated the main sites as single points on r²SCAN's structures, at 300 and 300 eV. The structures were scaled by 0.993 for PBEsol and 1.008 for RPBE, which brings the pure host to that functional's own volume. There is no spin–orbit coupling, and no vibration or temperature. Neighbours are listed out to 3.33 Å, or to 1.22 times the nearest one's distance if that is more.", "known_errors": "These segregation energies haven't been checked against measurements. Wider or longer cells, or denser k-meshes, moved the energies of ten substitutional solutes in nonmagnetic elemental metals by 0.005 eV (5%) on average, and at most by 0.02. Larger cells weren't tried in compounds. A search with three times the starts and no symmetry changed one of 13 cases drawn at random, none of them an interstitial, by over 0.01 eV. That was Ni in TiN, by 0.06, which can leave its site in several directions. A metal's expansion is an estimate, corrected by the finer mesh's stress and a guessed stiffness, and can differ by 0.05 Å from its relaxed structure's.", "segregation_energy_on_the_site_nearest_the_fault's_middle_eV": {"r2SCAN": -1.679, "PBEsol": -1.465, "RPBE": -1.471}, "agreement": "The methods agree on the sign. They span 0.214, or 14% of their mean size.", "sites": [{"height_ang": -0.75, "segregation_energy_eV": {"r2SCAN": -1.679, "PBEsol": -1.465, "RPBE": -1.471}, "r2SCAN": {"without_the_guest": {"neighbours_ang": "2 Mo at 2.701, 3 Mo at 2.724, 2 Mo at 2.729, 1 Mo at 2.857, 3 Mo at 3.147", "bader_charge_e": -0.03}, "neighbours_ang": "1 Mo at 2.434, 1 Mo at 2.537, 2 Mo at 2.559, 2 Mo at 2.639, 1 Mo at 2.910, 2 Mo at 3.018, 1 Mo at 3.220, 1 Mo at 3.225", "move_off_the_site_ang": 0.28, "bader_charge_e": -1.11, "segregation_on_the_coarser_mesh_eV": -1.708}}, {"height_ang": -2.03, "segregation_energy_eV": {"r2SCAN": -0.672, "PBEsol": -0.461, "RPBE": -0.595}, "r2SCAN": {"without_the_guest": {"neighbours_ang": "1 Mo at 2.715, 4 Mo at 2.727, 2 Mo at 2.730, 1 Mo at 2.857, 1 Mo at 3.139, 4 Mo at 3.150", "bader_charge_e": 0.02}, "neighbours_ang": "1 Mo at 2.390, 1 Mo at 2.509, 1 Mo at 2.529, 1 Mo at 2.534, 1 Mo at 2.760, 2 Mo at 2.873, 1 Mo at 3.083, 1 Mo at 3.090, 1 Mo at 3.175", "move_off_the_site_ang": 0.78, "bader_charge_e": -1.05, "segregation_on_the_coarser_mesh_eV": -0.69}}, {"height_ang": -3.32, "segregation_energy_eV": {"r2SCAN": -0.128}, "r2SCAN": {"without_the_guest": {"neighbours_ang": "1 Mo at 2.715, 3 Mo at 2.722, 4 Mo at 2.730, 1 Mo at 3.139, 3 Mo at 3.145, 2 Mo at 3.152", "bader_charge_e": 0.01}, "neighbours_ang": "1 Mo at 2.489, 2 Mo at 2.562, 1 Mo at 2.572, 1 Mo at 2.878, 1 Mo at 2.889, 1 Mo at 2.900, 1 Mo at 2.940, 1 Mo at 2.950, 1 Mo at 3.161, 1 Mo at 3.175, 1 Mo at 3.208, 1 Mo at 3.221", "move_off_the_site_ang": 0.28, "bader_charge_e": -1.04, "segregation_on_the_coarser_mesh_eV": -0.177}}, {"height_ang": -9.74, "segregation_energy_eV": {"r2SCAN": 0.005}, "r2SCAN": {"without_the_guest": {"neighbours_ang": "7 Mo at 2.728, 1 Mo at 2.732, 5 Mo at 3.150, 1 Mo at 3.154", "bader_charge_e": 0.0}, "neighbours_ang": "1 Mo at 2.627, 3 Mo at 2.693, 1 Mo at 2.735, 2 Mo at 2.757, 1 Mo at 2.798, 1 Mo at 3.115, 2 Mo at 3.130, 2 Mo at 3.209, 1 Mo at 3.224", "move_off_the_site_ang": 0.08, "bader_charge_e": -1.05, "segregation_on_the_coarser_mesh_eV": -0.063}}, {"height_ang": -11.03, "role": "the reference", "stands_at_eV": 0.0, "r2SCAN": {"without_the_guest": {"neighbours_ang": "8 Mo at 2.729, 6 Mo at 3.150", "bader_charge_e": 0.0}, "neighbours_ang": "1 Mo at 2.594, 1 Mo at 2.661, 1 Mo at 2.668, 1 Mo at 2.711, 1 Mo at 2.719, 2 Mo at 2.787, 1 Mo at 2.831, 1 Mo at 3.072, 2 Mo at 3.125, 1 Mo at 3.213, 1 Mo at 3.218, 1 Mo at 3.263", "move_off_the_site_ang": 0.12, "bader_charge_e": -1.05}}], "relaxation_volume_at_the_reference_from_the_cell's_pressure_r2SCAN_ang3": -3.3, "clean_fault_r2SCAN": {"energy_mJ_per_m2": 1591, "expansion_along_the_normal_ang": 0.18, "volume_for_each_site_ang3": 15.77}, "perfect_crystal_r2SCAN": {"space_group": "Im-3m (229)", "unstrained_cell_to_which_the_indices_refer": {"a_ang": 3.151, "b_ang": 3.151, "c_ang": 3.151, "alpha": 90.0, "beta": 90.0, "gamma": 90.0}, "bulk_modulus_at_fixed_shape_and_sites_GPa": 272}, "structures_r2SCAN": {"about": "The atoms are those nearest the guest, in Å from it, with z along the fault's normal.", "cell_ang": [[0.0, -8.912, 0.0], [8.186, 4.456, 0.0], [0.646, -2.228, 22.051]], "at_a_height_of_-0.75_ang": ["S 0.000 0.000 0.000", "Mo -2.427 -0.001 0.187", "Mo 1.118 -0.001 -2.277", "Mo -0.698 -2.209 -1.082", "Mo -0.692 2.214 -1.086", "Mo -0.061 -2.093 1.603", "Mo -0.062 2.096 1.605", "Mo -1.637 0.003 -2.406", "Mo 0.869 0.001 2.888", "Mo 3.014 0.006 0.168", "Mo 2.038 2.257 -1.060", "Mo 2.043 -2.257 -1.065", "Mo -1.912 0.000 3.014", "Mo 2.703 -2.268 1.703", "Mo 2.710 2.275 1.706", "Mo -2.797 2.232 1.683", "Mo -2.803 -2.234 1.682", "Mo -3.435 -2.228 -1.085", "Mo -3.440 2.229 -1.082", "Mo 0.215 2.233 -3.628", "Mo 0.215 -2.231 -3.629", "Mo 0.303 4.459 0.251", "Mo 3.855 0.001 -2.365", "Mo 3.569 0.001 2.940", "Mo -0.954 -2.226 4.217", "Mo -0.953 2.228 4.217", "Mo -2.515 -2.229 -3.649", "Mo -2.517 2.231 -3.649", "Mo -0.689 0.001 -4.927"], "at_the_reference": ["S 0.000 0.000 0.000", "Mo -0.915 -0.002 2.428", "Mo 0.915 2.218 1.151", "Mo 0.915 -2.225 1.153", "Mo 2.709 -0.002 -0.120", "Mo -2.717 -0.002 -0.118", "Mo -0.922 2.229 -1.396", "Mo -0.922 -2.230 -1.394", "Mo 0.907 -0.002 -2.682", "Mo 1.831 -0.003 2.467", "Mo -1.833 2.246 1.165", "Mo -1.832 -2.247 1.164", "Mo 1.822 2.235 -1.417", "Mo 1.822 -2.241 -1.418", "Mo -1.829 -0.002 -2.702", "Mo -0.003 2.229 3.727", "Mo -0.005 -2.232 3.728", "Mo -3.650 -0.001 2.442", "Mo 3.635 2.226 1.162", "Mo 3.634 -2.230 1.160", "Mo -0.003 4.454 -0.123", "Mo -3.640 2.225 -1.404", "Mo -3.641 -2.229 -1.405", "Mo 3.638 -0.003 -2.685", "Mo -0.005 2.228 -3.969", "Mo -0.006 -2.233 -3.968"]}, "run_times": ["r²SCAN relaxation of the perfect crystal, in the DFT code (1 atoms): 13 s on 8 vCPUs (AMD EPYC).", "r²SCAN single points of the perfect crystal, in the DFT code, in which at least one calculation stopped for want of memory (17 atoms): 650 s on 8 vCPUs (AMD EPYC).", "r²SCAN relaxations and single points along a slip, in the DFT code, 2 runs (17 atoms): 301 to 2,166 s each on 16 vCPUs (AMD EPYC).", "a search of a guest's sites and forms on the learned potential PET-MAD (102 atoms): 50 s on 16 vCPUs (AMD EPYC).", "r²SCAN runs of the wide cell without a guest, in the DFT code, 2 runs (102 atoms): 180 to 820 s each on 16 vCPUs (AMD EPYC, Intel Xeon).", "r²SCAN relaxation and single point of a guest at one site, in the DFT code, 10 runs (102 atoms): 1,336 to 8,335 s each on 16 vCPUs (AMD EPYC, AMD EPYC 9R45, Intel Xeon).", "PBEsol search for the perfect crystal's volume, in the DFT code (1 atoms): 5 s on 8 vCPUs (AMD EPYC).", "PBEsol single points on r²SCAN's structures, in the DFT code, 3 runs (102 atoms): 427 to 843 s each on 16 vCPUs (AMD EPYC 9755, Intel Xeon, Intel Xeon 6975P-C).", "RPBE search for the perfect crystal's volume, in the DFT code (1 atoms): 6 s on 8 vCPUs (AMD EPYC).", "RPBE single points on r²SCAN's structures, in the DFT code, 3 runs (102 atoms): 647 to 1,018 s each on 16 vCPUs (AMD EPYC 9755, Intel Xeon)."]}